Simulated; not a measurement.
{"property": "nucleation of a metal on a surface: a small cluster, flat against heaped", "metal": "Ta", "atoms": 6, "substrate": "bare θ-TaN(0001), ending in Ta", "series": ["Ta clusters on bare θ-TaN(0001), ending in Ta, by the number of atoms", "Clusters of 6 atoms on bare θ-TaN(0001), ending in Ta, by the metal", "Clusters of 6 Ta atoms, by the substrate"], "slab": "The slab was cut from the bulk crystal, with 7 atomic layers, and Ta outermost on both sides. The lowest 3 are held at the bulk's places. Its cell has 84 atoms. θ-TaN has the structure of WC, and isn't the usual hexagonal phase, ε. Barrier films are mostly cubic or amorphous.", "method": "Plane-wave PAW DFT, with a dipole correction, a 3×3 k-mesh and 0.15 eV of Gaussian smearing, from which the energies are extrapolated to none. PBEsol (cutoff 510 eV) chose the structures. r²SCAN+rVV10 (510 eV) and RPBE (510 eV) relaxed those again wherever they give a value, with no wider search. All are on r²SCAN+rVV10's lattice. In the DFT code each final energy had a search for lower electronic states with collinear spins, which doesn't try every magnetic order. There is no spin–orbit, zero-point or thermal term, and no vibrations were calculated. The free atom is in each method's lowest state, which needn't be the real atom's.", "search": "The learned potentials PET-MAD-S v1.6.0 and PET-OMat-S v1.0.0 (with D3) and a third one relaxed 490 random, grown and altered starts, and any that split or came within 4.3 Å of its periodic image was dropped. PBEsol at 450 eV on a 2×2 k-mesh shifted off Γ began to relax 20 of their low structures, and went on with 8, of which 4 had the full settings. A potential also chose some of the relaxations' steps, but every structure here ends on DFT's own forces (at most 0.06 eV/Å, or 0.08 in the other relaxed methods).", "definitions": "A cluster is heaped if an atom sits on top of others, or stands over 1.2 Å above one and clearly further from the slab, so an upright one counts. Any other is called flat, and can be tilted, puckered or even three-dimensional. Either may be a saddle. One under which a bond of the slab has parted counts apart, as reacted. Reactions, alloying and defects weren't searched for. But for their difference, the energies are of the lower of flat and heaped, and a positive binding is a gain.", "known_errors": "This method missed our own marks against measurements. In r²SCAN+rVV10, dimers' binding on metals had a median error of 47% (0.09 eV; always guessing the measured median gives 34%), too strong in 6 of 14, with the right sign in 10 of 11 changes over 0.1 eV. Lone atoms' binding, nearly all on metals, had a median error of 26% (0.53 eV; always guessing the measured median gives 15%), too strong in 21 of 26, with the right sign in 48 of 62 changes over 0.1 eV. Whether the flat cluster of six is the lower gave the observed wetting in 50 of 59 pairs, and wrongly said 'wets' in 9 and 'does not wet' in 0, while guessing that metals alone are wetted gets 50. No nitride, silica or passivated face was among these. A search of twice the effort from another seed, on 25 random pairs of this sort, ended over 0.1 eV lower for 8 of 129 structures and as much higher for 1 (by at most 1.2 eV, or 11% of that one's binding against free atoms). It found 6 forms that the first hadn't, and missed 3. With a denser mesh (and a metal one layer thicker) or a wider sheet, the binding per atom of 12 clusters of four against free atoms moved by at most 0.09 eV (2%). Heaped less flat moved by at most 0.11 eV (10% of its mean size), but for one case whose new search missed the lowest heap, by 2.0 eV.", "doubts": ["Some of these results are doubtful; see the notes after them."], "energies_eV": {"heaped less flat, for the whole cluster (positive if flat is lower)": {"PBEsol": -0.26, "r²SCAN+rVV10": -0.34, "RPBE": -0.39}, "binding per atom, against lone adatoms": {"PBEsol": 0.95, "r²SCAN+rVV10": 0.66, "RPBE": 0.77}, "binding of the last atom, against a lone adatom": {"PBEsol": 1.24, "r²SCAN+rVV10": 1.02, "RPBE": 1.1}, "energy per atom over the bulk metal": {"PBEsol": 0.63, "r²SCAN+rVV10": 0.6, "RPBE": 0.53}, "binding per atom, against free atoms": {"PBEsol": 8.3, "r²SCAN+rVV10": 7.7, "RPBE": 6.95}, "binding against two clusters, of 4 and 2 atoms": {"PBEsol": 1.24, "r²SCAN+rVV10": 1.13, "RPBE": 1.13}, "binding against two clusters, of 3 and 3 atoms": {"PBEsol": 1.28, "r²SCAN+rVV10": 1.32, "RPBE": 1.11}}, "agreement_on_the_sign": {"heaped less flat, for the whole cluster (positive if flat is lower)": "all 3 methods agree", "binding per atom, against lone adatoms": "all 3 methods agree"}, "structures_in_PBEsol": {"surface_cell_ang": [[10.15, 0.0], [-5.07, 8.79]], "flat": {"shape": "planar", "raised_atoms": 0, "distances_between_neighbours_ang": [2.58, 2.64, 2.72, 2.74, 2.74, 2.79, 2.82, 2.87, 2.94], "each_atom's_nearest_in_the_slab_ang": ["Ta 2.79, Ta 2.80", "Ta 2.68, Ta 2.70, Ta 2.97", "Ta 2.71, Ta 2.77", "Ta 2.72, Ta 2.75", "Ta 2.68, Ta 2.81", "Ta 2.65, Ta 2.65"], "heights_over_the_clean_slab's_highest_atom_but_H_ang": [2.35, 2.19, 2.29, 2.29, 2.29, 2.24], "largest_move_of_a_slab_atom_but_H_ang": 0.07, "bader_charge_e": -0.69, "atoms'_Hirshfeld_moments_muB": [0.0, 0.0, 0.0, 0.0, 0.0, 0.0], "moment_of_the_cell_muB": 0.0, "work_function_eV": 3.47, "binding_within_the_cluster_lifted_off_and_frozen_eV": 25.35, "binding_of_that_frozen_cluster_to_the_slab_eV": 24.2, "distance_to_its_periodic_image_ang": 5.0, "atoms_from_its_middle_ang": ["Ta -0.50 -0.27 0.08", "Ta -0.01 -3.16 -0.09", "Ta 2.01 -1.56 0.02", "Ta 1.83 1.16 0.02", "Ta -0.55 2.60 0.02", "Ta -2.79 1.22 -0.04"], "nearest_slab_atoms_ang": ["Ta -3.00 2.71 -2.21", "Ta -3.01 -0.24 -2.25", "Ta -0.49 -1.73 -2.30", "Ta -0.52 1.23 -2.28", "Ta -0.49 -4.66 -2.28", "Ta 2.00 -0.20 -2.33", "Ta 2.02 2.72 -2.24", "Ta 2.03 -3.15 -2.24", "Ta -0.48 4.22 -2.28"]}, "heaped": {"shape": "three-dimensional", "raised_atoms": 1, "distances_between_neighbours_ang": [2.59, 2.62, 2.62, 2.69, 2.69, 2.74, 2.74, 2.76, 2.76, 3.0], "each_atom's_nearest_in_the_slab_ang": ["Ta 2.76, Ta 2.76, Ta 3.15", "Ta 2.68, Ta 2.71", "Ta 2.66, Ta 2.95, Ta 2.95", "Ta 2.65, Ta 2.95, Ta 2.95", "Ta 2.68, Ta 2.71", "Ta 3.27"], "heights_over_the_clean_slab's_highest_atom_but_H_ang": [2.28, 2.23, 2.3, 2.29, 2.23, 3.41], "largest_move_of_a_slab_atom_but_H_ang": 0.22, "bader_charge_e": -0.46, "atoms'_Hirshfeld_moments_muB": [0.0, 0.0, 0.0, 0.0, 0.0, 0.0], "moment_of_the_cell_muB": 0.0, "work_function_eV": 3.35, "binding_within_the_cluster_lifted_off_and_frozen_eV": 27.5, "binding_of_that_frozen_cluster_to_the_slab_eV": 22.31, "distance_to_its_periodic_image_ang": 5.6, "atoms_from_its_middle_ang": ["Ta -1.14 -1.98 -0.18", "Ta -2.36 0.49 -0.23", "Ta -0.36 2.37 -0.16", "Ta 2.23 0.88 -0.16", "Ta 1.61 -1.79 -0.23", "Ta 0.02 0.03 0.96"], "nearest_slab_atoms_ang": ["Ta 2.85 2.01 -2.48", "Ta 0.32 3.47 -2.48", "Ta 2.83 -0.91 -2.44", "Ta -2.20 1.99 -2.44", "Ta -2.27 -0.98 -2.49", "Ta 0.29 -2.46 -2.49", "Ta 0.24 0.41 -2.28", "Ta -2.24 -3.88 -2.43", "Ta -4.78 0.54 -2.43", "Ta 2.87 -3.87 -2.43"]}}, "lone_adatom": {"binding_against_the_free_atom_eV": {"PBEsol": 7.35, "r²SCAN+rVV10": 7.05, "RPBE": 6.18}, "in_PBEsol": {"each_atom's_nearest_in_the_slab_ang": ["Ta 2.65, Ta 2.65, Ta 2.66"], "heights_over_the_clean_slab's_highest_atom_but_H_ang": [1.98], "largest_move_of_a_slab_atom_but_H_ang": 0.05, "bader_charge_e": -0.17, "atoms'_Hirshfeld_moments_muB": [0.8], "moment_of_the_cell_muB": 0.9, "work_function_eV": 4.27}}, "free_atom's_unpaired_electrons": {"PBEsol": 3.0, "r²SCAN+rVV10": 3.0, "RPBE": 3.0}, "bulk_metal_cohesive_energy_eV": {"PBEsol": 8.93, "r²SCAN+rVV10": 8.3, "RPBE": 7.48}, "clean_slab_in_PBEsol": {"work_function_eV": 5.13}, "other_runs": "Those of the lone adatom, the clean slab and the other references are in this pair's record of two atoms, and each smaller cluster's in its own.", "notes_on_the_results": {"doubts": ["With 6 Ta a learned potential gave a lower structure that came too near its periodic image, such as an endless chain, so a larger cell may hold a lower and longer shape.", "The program questioned the state or energy of the lone adatom in r²SCAN+rVV10 (unconfirmed_state), the flat cluster of 5 in r²SCAN+rVV10 (unconfirmed_state), the heaped cluster of 5 in r²SCAN+rVV10 (unconfirmed_state), the heaped cluster in r²SCAN+rVV10 (unconfirmed_state) and the clean slab in r²SCAN+rVV10 (lower_energy_magnetic_state, unconfirmed_state).", "The clean slab is magnetic in r²SCAN+rVV10, which may be an artefact, and the energies there include whatever of that magnetism the metal quenches."]}, "run_times": ["relaxations with a learned potential, and not DFT, 5 runs (90 atoms): 1 to 19 s each on one shared H100.", "search for a cluster's structures on the learned potential PET-MAD-S v1.6.0 (90 atoms): 419 s on 8 vCPUs (Intel Xeon).", "search for a cluster's structures on the learned potential PET-OMat-S v1.0.0 (90 atoms): 351 s on 8 vCPUs (Intel Xeon).", "PBEsol points of a first look at a cluster, in the DFT code, 11 runs (90 atoms): 113 to 341 s each on 8 vCPUs (AMD EPYC, Intel Xeon).", "PBEsol points of a first look at a cluster (first steps chosen on PET-MAD-S v1.6.0, corrected to them), in the DFT code, 5 runs (90 atoms): 144 to 349 s each on 8 vCPUs (AMD EPYC, Intel Xeon).", "PBEsol points of a first look at a cluster (first steps chosen on PET-OMat-S v1.0.0, corrected to them), in the DFT code, 4 runs (90 atoms): 139 to 179 s each on 8 vCPUs (AMD EPYC, Intel Xeon).", "PBEsol points that relax a cluster (first steps chosen on PET-OMat-S v1.0.0, corrected to them), in the DFT code (90 atoms): 856 s on 8 vCPUs (Intel Xeon).", "PBEsol points that relax a cluster (first steps chosen on PET-MAD-S v1.6.0, corrected to them), in the DFT code, 2 runs (90 atoms): 492 to 568 s each on 8 vCPUs (Intel Xeon).", "PBEsol points that relax a cluster, in the DFT code (90 atoms): 172 s on 8 vCPUs (Intel Xeon).", "PBEsol points that relax a cluster, with the search for lower states, in the DFT code, 3 runs (90 atoms): 570 to 1,945 s each on 16 vCPUs (AMD EPYC, Intel Xeon).", "PBEsol points that relax a cluster, with the search for lower states (first steps chosen on PET-MAD-S v1.6.0, corrected to them), in the DFT code (90 atoms): 1,598 s on 16 vCPUs (Intel Xeon).", "r²SCAN+rVV10 points that relax a cluster, with the search for lower states, in the DFT code, 2 runs (90 atoms): 4,891 to 14,708 s each on 16 vCPUs (Intel Xeon, Intel Xeon 6975P-C).", "RPBE points that relax a cluster, with the search for lower states, in the DFT code, 2 runs (90 atoms): 1,269 to 1,765 s each on 16 vCPUs (AMD EPYC).", "PBEsol single points of a cluster lifted off its slab, with the search for lower states, in the DFT code, 2 runs (6 atoms): 46 to 94 s each on 8 vCPUs (AMD EPYC, Intel Xeon)."]}